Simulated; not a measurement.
{"material": "Pm-3m ScAl₃(100) on P-3m1 SrMg₂N₂(10-11)", "family": "metals on semiconductors and insulators", "design": {"substrate": "SrMg2N2", "film": "ScAl3", "fit": 1}, "method": "One abrupt interface between two stoichiometric slabs in vacuum, at 0 K, with the film strained to the substrate. Indices are on the axes of each space group's standard setting. Each crystal was relaxed beforehand in r²SCAN+rVV10 in VASP. The learned potential PET-MAD ranked its faces and endings, and with D3 chose the arrangement, and but for magnetic metals and some other magnets set the film's thinning and inner displacements and each slab's far face, which DFT holds as they are. r²SCAN+rVV10 in our DFT code (PAW, 480 eV, dipole correction) relaxed up to 6 Å on each side of the interface, and the same atoms of each slab alone, for up to three pairs of endings. The values are those of the pair with the highest work of separation less the cost of its two cuts, which is the potential's less what the bare slabs gain in DFT. Band edges are those of the unstrained bulk crystals in HSE06, plus any spin–orbit shift from r²SCAN in VASP, lined up by the atoms' potentials in each slab's middle, and followed to the interface along any field there.", "check_against_measurements": {"summary": "The barriers were compared with published measurements on 249 pairs, whatever face was measured and with a pair's two barriers related by its measured gap, and were 0.45 eV off for electrons and 0.53 for holes (root mean square), with the largest misses on wide gaps. Their differences between two substrates under one metal beat predicting none, though for electrons only narrowly without the gaps of over 5 eV, but those between two metals on one substrate didn't: they were 0.44 eV off against 0.38, though 70% of those measured at 0.2 eV or more had the right sign. The works were compared with those of 62 pairs, mostly from liquid drops on ceramics or glass and then raised by 28% (the median by which the solid metals' calculated surface energies exceed their liquids' measured surface tensions), and were 0.76 J/m² too high on average, most of all on nitrides, SiC and diamond, and their differences were worse than predicting none (1.04 against 0.54 J/m²). The dipole is unchecked. Where two metals' barriers were calculated to differ by 0.65 eV or more, the measured difference was typically a third of that, so a ranking of metals is the calculation's, and may not hold in real contacts. The 25 electron barriers that were calculated at 0.6 eV or less, with 1.5 eV or more for holes, were 0.5 eV too low on average. About a fifth of the library was added after this comparison: most of its magnets, ordered alloys and semimetals, every crystal of over 24 atoms, and those with Pr, Nd or a noble gas. Eleven electron barriers with those metals, seven of them Cr's, were then 0.77 eV off, or 0.43 without Cr on BN, which was 2.2 eV too low. Three more were stopped unfinished.", "properties": {"electron barrier": {"bar": "missed, with an error in a change of substrate of 0.63 eV, against a bar of 0.40 and 1.31 for predicting no change", "least_change_taken_as_resolved": "0.65 eV"}, "hole barrier": {"bar": "missed, with an error in a change of substrate of 0.80 eV, against a bar of 0.40 and 1.71 for predicting no change", "least_change_taken_as_resolved": "0.8 eV"}}, "failed": {"a barrier's change between two metals on one substrate": "an error of 0.44 eV, against a bar of 0.40 and 0.38 for predicting no change", "work of separation": "an error in a change of 1.04 J/m², against a bar of 0.45 and 0.54 for predicting no change"}}, "known_limit": "Against measurements of liquid metals on crystals with a gap, this method's works of separation did worse than predicting no change. They are those of ideal, clean faces, and can be many times the measured ones, above all on diamond, SiC and nitrides.", "warnings": ["Nothing tests how far the two crystals would react in time, or whether this interface could be grown. Other faces, endings or oxygen contents can give very different values."], "caution": "Some of these results are doubtful; see the notes after them.", "substrate": {"formula": "SrMg2N2", "space_group": "P-3m1", "lattice_lengths_A": [3.603, 3.603, 6.334], "face": "(10-11)", "cells_in_the_ending": 1, "outer_planes_before_relaxing": "Mg, SrN₂ at 0.8 Å, Mg at 1.7 Å, Mg at 2.8 Å", "on_the_relaxed_bare_face": "each element's outermost atom lies at a depth of 0.0 Å for Mg, 0.5 Å for Sr and 0.5 Å for N", "hse06_gap_eV": 2.95, "r2scan_rvv10_gap_without_spin_orbit_coupling_eV": 2.42, "spin_orbit_coupling_included": true, "bare_ionisation_energy_eV": 3.6, "bare_electron_affinity_eV": 0.65}, "film": {"formula": "ScAl3", "space_group": "Pm-3m", "lattice_lengths_A": [4.079, 4.079, 4.079], "face": "(100)", "cells_in_the_ending": 1, "outer_planes_before_relaxing": "Al₂, ScAl at 2.0 Å", "on_the_relaxed_bare_face": "each element's outermost atom lies at a depth of 0.0 Å for Al and 2.1 Å for Sc", "note": "The lattice lengths are the unstrained crystal's, and the bare levels the strained film's.", "bare_work_function_eV": 4.34}, "fit": "8 cells of ScAl₃(100) on 5 of SrMg₂N₂(10-11), with [012] along [1-10-1], in 127.2 Å² and 271 atoms; the film is strained by −1.3% and −3.2% in the plane and +1.5% along its normal", "values": {"electron_barrier_eV": 1.79, "hole_barrier_eV": 1.15, "work_of_separation_J_per_m2": 0.97, "shortest_distance_across_A": 1.86, "interface_dipole_eV": 1.89}, "standard_errors": {}, "definitions": {"electron_barrier_eV": "The substrate's conduction edge less the Fermi level.", "hole_barrier_eV": "The Fermi level less the substrate's valence edge.", "work_of_separation_J_per_m2": "The energy to part the interface into two relaxed slabs, with the film still strained.", "shortest_distance_across_A": "The shortest distance between an atom of the substrate and one of the film.", "interface_dipole_eV": "How far joining raises the film's levels against the substrate's, from where a common vacuum level puts them."}, "search": ["the learned potential PET-MAD, with D3's dispersion, relaxed 32 placings of 2 pairs of endings, and has a work of separation of 1.14 J/m² for this one", "SrMg₂N₂ ends, before relaxing and in one cell of its face, in Mg, SrN₂ at 0.8 Å, Mg at 1.7 Å, Mg at 2.8 Å", "ScAl₃ ends, before relaxing and in one cell of its face, in Al₂, ScAl at 2.0 Å"], "other_endings": ["in the same DFT with ScAl₃ ending in ScAl, Al₂ at 2.0 Å, which ranks 0.07 J/m² behind: electron barrier 1.39 eV, hole barrier 1.56 eV, dipole +1.64 eV and work of separation 0.86 J/m², with a bare work function of 3.67 eV for ScAl₃ and Al–N nearest across (its joined cell's furthest atom, of Al, moved 1.46 Å; less sure, for a rearranged joined cell and the start of a reaction or of mixing)"], "bonding": "shortest distance across 1.86 Å (Al–N, the film's atom first); contacts within 1.17 times their covalent radii and 0.7 Å of both atoms' shortest: Al–N 2.4 per nm² at 1.86–1.91 Å, Al–Mg 1.6 per nm² at 2.87–2.97 Å, Al–Sr 7.1 per nm² at 3.32–3.63 Å", "structure": {"cell_A": [[-5.404, -7.061, 0.0], [12.609, -7.061, 0.0], [0.0, 0.0, 44.8]], "symbols": "Mg N Sr N Mg Mg N Sr N Mg Mg N Sr N Mg Mg N Sr N Mg Mg N Sr N Mg Mg N Sr N Mg Mg N Sr N Mg Mg N Sr N Mg Mg N Sr N Mg Mg N Sr N Mg Mg N Sr N Mg Mg N Sr N Mg Mg N Sr N Mg Mg N Sr N Mg Mg N Sr N Mg Mg N Sr N Mg Mg N Sr N Mg Mg N Sr N Mg Mg N Sr N Mg Mg N Sr N Mg Mg N Sr N Mg Mg N Sr N Mg Mg N Sr N Mg Mg N Sr N Mg Mg N Sr N Mg Mg N Sr N Mg Mg N Sr N Mg Mg N Sr N Mg Mg N Sr N Mg Mg N Sr N Mg Mg N Sr N Mg Mg N Sr N Mg Mg N Sr N Mg Mg N Sr N Mg Mg N Sr N Mg Sc Al Al Al Sc Al Al Al Sc Al Al Al Sc Al Al Al Sc Al Al Al Sc Al Al Al Sc Al Al Al Sc Al Al Al Sc Al Al Al Sc Al Al Al Sc Al Al Al Sc Al Al Al Sc Al Al Al Sc Al Al Al Sc Al Al Al Sc Al Al Al Sc Al Al Al Sc Al Al Al Sc Al Al Al Sc Al Al Al Sc Al Al Al Sc Al Al Al Sc Al Al Al Sc Al Al Al", "substrate_atoms": 175, "positions_from_the_learned_potential_A": [[-1.8, -4.28, 6.79], [-0.0, -3.34, 7.3], [10.81, -8.21, 7.25], [-1.8, -6.25, 7.7], [-0.0, -5.32, 8.38], [-0.0, -2.84, 9.37], [10.81, -8.95, 10.06], [-1.8, -6.93, 10.25], [-0.0, -4.83, 10.43], [-1.8, -3.88, 11.07], [10.81, -8.53, 12.21], [0.0, -0.51, 12.89], [0.0, -5.51, 13.04], [-1.8, -3.46, 13.19], [0.0, -2.5, 13.87], [-0.0, -0.09, 15.01], [0.0, -6.19, 15.69], [-1.8, -4.14, 15.84], [-0.0, -2.08, 15.98], [10.81, -8.18, 16.67], [-0.0, -5.78, 17.8], [-1.8, -4.81, 18.49], [0.0, -2.76, 18.64], [10.81, -7.76, 18.78], [-1.8, -6.8, 19.47], [-1.8, -4.41, 20.64], [-0.0, -3.5, 21.3], [10.82, -8.42, 21.43], [-1.8, -6.37, 21.67], [0.01, -5.46, 22.34], [0.04, -2.95, 23.31], [10.84, -9.03, 23.92], [-1.82, -7.29, 24.53], [0.02, -4.84, 24.71], [-1.72, -3.57, 25.19], [1.8, -4.28, 6.79], [3.6, -3.34, 7.3], [1.8, -1.14, 7.25], [1.8, -6.25, 7.7], [3.6, -5.32, 8.38], [3.6, -2.84, 9.37], [1.8, -1.89, 10.06], [1.8, -6.93, 10.25], [3.6, -4.83, 10.43], [1.8, -3.88, 11.07], [1.8, -1.47, 12.21], [-1.8, -7.57, 12.89], [3.6, -5.51, 13.04], [1.8, -3.46, 13.19], [3.6, -2.5, 13.87], [-1.8, -7.15, 15.01], [3.6, -6.19, 15.69], [1.8, -4.14, 15.84], [3.6, -2.08, 15.98], [1.8, -1.12, 16.67], [3.6, -5.78, 17.8], [1.8, -4.81, 18.49], [3.6, -2.76, 18.64], [-3.6, -7.76, 18.78], [1.8, -6.8, 19.47], [1.8, -4.4, 20.61], [3.6, -3.43, 21.17], [1.8, -1.3, 21.43], [1.78, -6.38, 21.61], [3.61, -5.48, 22.29], [3.6, -3.0, 23.18], [1.81, -2.01, 23.9], [1.88, -7.17, 24.51], [3.57, -4.88, 24.27], [1.97, -3.81, 25.05], [7.2, -11.35, 6.79], [9.0, -10.4, 7.3], [7.21, -8.21, 7.25], [7.2, -13.31, 7.7], [-3.61, -5.32, 8.38], [9.01, -9.9, 9.37], [7.2, -8.95, 10.06], [7.21, -13.99, 10.25], [-3.6, -4.83, 10.43], [7.2, -10.94, 11.07], [7.21, -8.53, 12.21], [9.01, -7.57, 12.89], [-3.6, -5.51, 13.04], [7.21, -10.52, 13.19], [9.01, -9.56, 13.87], [9.01, -7.15, 15.01], [-3.6, -6.19, 15.69], [7.21, -11.2, 15.84], [9.01, -9.14, 15.98], [7.21, -8.18, 16.67], [-3.6, -5.78, 17.8], [7.21, -11.87, 18.49], [9.01, -9.82, 18.64], [7.21, -7.76, 18.78], [7.21, -13.86, 19.47], [7.23, -11.45, 20.61], [9.03, -10.53, 21.3], [7.21, -8.38, 21.41], [7.24, -13.43, 21.6], [-3.6, -5.42, 22.36], [9.0, -9.98, 23.36], [7.16, -9.07, 23.85], [-0.04, -0.17, 24.61], [-3.57, -4.72, 24.63], [6.99, -10.87, 24.95], [5.4, -4.28, 6.79], [1.8, -10.4, 7.3], [0.0, -8.21, 7.25], [5.4, -6.25, 7.7], [7.2, -5.32, 8.38], [1.8, -9.9, 9.37], [-0.0, -8.95, 10.06], [5.4, -6.93, 10.25], [7.21, -4.83, 10.43], [5.4, -3.88, 11.07], [-0.0, -8.53, 12.21], [1.8, -7.57, 12.89], [7.21, -5.51, 13.04], [5.4, -3.46, 13.19], [1.8, -9.56, 13.87], [1.8, -7.15, 15.01], [7.21, -6.19, 15.69], [5.4, -4.14, 15.84], [1.8, -9.14, 15.98], [0.0, -8.18, 16.67], [7.21, -5.78, 17.8], [5.4, -4.81, 18.49], [1.8, -9.82, 18.64], [-0.0, -7.76, 18.78], [5.4, -6.8, 19.47], [5.4, -4.4, 20.6], [1.79, -10.55, 21.3], [0.01, -8.4, 21.44], [5.41, -6.39, 21.59], [7.18, -5.45, 22.31], [1.77, -10.03, 23.36], [-0.03, -9.09, 23.93], [5.38, -7.31, 24.48], [7.17, -4.86, 24.57], [5.19, -3.84, 25.06], [3.6, -11.35, 6.79], [5.4, -10.4, 7.3], [3.61, -8.21, 7.25], [9.0, -6.25, 7.7], [5.4, -12.38, 8.38], [5.4, -9.9, 9.37], [3.6, -8.95, 10.06], [9.01, -6.93, 10.25], [5.4, -11.89, 10.43], [3.6, -10.94, 11.07], [3.6, -8.53, 12.21], [5.4, -7.57, 12.89], [5.4, -12.58, 13.04], [3.6, -10.52, 13.19], [5.4, -9.56, 13.87], [5.4, -7.15, 15.01], [10.81, -6.19, 15.69], [3.6, -11.2, 15.84], [5.4, -9.14, 15.98], [3.6, -8.18, 16.67], [5.4, -12.84, 17.8], [3.6, -11.87, 18.49], [5.4, -9.82, 18.64], [3.6, -7.76, 18.78], [9.01, -6.8, 19.47], [3.59, -11.47, 20.61], [5.4, -10.51, 21.15], [3.57, -8.41, 21.4], [9.0, -6.38, 21.61], [5.43, -12.53, 22.26], [5.36, -10.06, 23.15], [3.59, -9.08, 23.89], [9.14, -7.07, 24.43], [5.36, -11.93, 24.24], [3.75, -10.84, 25.05], [3.67, -7.54, 38.01], [2.78, -10.18, 38.01], [1.87, -8.42, 35.96], [4.58, -9.3, 35.96], [3.68, -7.54, 33.87], [2.77, -10.19, 33.86], [1.86, -8.4, 31.8], [4.56, -9.3, 31.82], [3.68, -7.51, 29.78], [2.81, -10.17, 29.73], [1.96, -8.5, 27.7], [4.64, -9.28, 27.61], [5.48, -11.07, 38.01], [9.98, -6.65, 38.01], [3.68, -11.95, 35.96], [6.38, -12.84, 35.96], [5.48, -11.07, 33.87], [9.98, -6.66, 33.86], [3.68, -11.96, 31.82], [6.4, -12.85, 31.82], [5.5, -11.06, 29.83], [9.98, -6.66, 29.74], [3.87, -11.89, 27.76], [6.42, -12.82, 27.63], [7.28, -5.77, 38.01], [6.38, -8.42, 38.01], [5.48, -6.65, 35.96], [8.18, -7.54, 35.96], [7.28, -5.78, 33.87], [6.38, -8.43, 33.86], [5.48, -6.65, 31.81], [8.18, -7.54, 31.79], [7.26, -5.72, 29.75], [6.38, -8.4, 29.7], [5.36, -6.61, 27.7], [8.17, -7.55, 27.63], [-1.73, -5.77, 38.01], [-2.63, -8.42, 38.01], [-3.53, -6.65, 35.96], [-0.83, -7.54, 35.96], [-1.73, -5.78, 33.87], [-2.63, -8.43, 33.86], [-3.52, -6.64, 31.78], [-0.85, -7.53, 31.77], [-1.73, -5.76, 29.52], [-2.62, -8.44, 29.84], [-3.49, -7.29, 27.6], [-0.6, -7.7, 27.56], [0.07, -0.48, 38.01], [-0.83, -3.12, 38.01], [10.88, -8.42, 35.96], [0.97, -2.24, 35.96], [0.07, -0.48, 33.87], [-0.83, -3.13, 33.86], [10.87, -8.43, 31.82], [0.97, -2.26, 31.83], [0.06, -0.52, 29.79], [-0.85, -3.12, 29.83], [10.83, -8.28, 27.58], [0.54, -2.59, 27.59], [9.08, -9.3, 38.01], [8.18, -11.95, 38.01], [7.28, -10.18, 35.96], [-2.63, -4.01, 35.96], [9.08, -9.31, 33.87], [8.18, -11.96, 33.86], [7.3, -10.19, 31.8], [-2.63, -4.05, 31.76], [9.09, -9.31, 29.73], [8.17, -11.98, 29.65], [7.25, -10.18, 27.7], [-3.73, -5.0, 26.47], [0.07, -9.3, 38.01], [4.58, -4.89, 38.01], [3.68, -3.12, 35.96], [6.38, -4.01, 35.96], [0.07, -9.31, 33.87], [4.58, -4.9, 33.86], [3.67, -3.14, 31.83], [6.38, -4.01, 31.8], [0.07, -9.35, 29.76], [4.52, -4.89, 29.69], [3.43, -2.98, 27.67], [7.2, -5.35, 26.36], [1.87, -4.01, 38.01], [0.97, -6.65, 38.01], [0.07, -4.89, 35.96], [2.78, -5.77, 35.96], [1.87, -4.01, 33.87], [0.97, -6.66, 33.86], [0.04, -4.92, 31.77], [2.77, -5.77, 31.81], [1.82, -4.02, 29.78], [0.96, -6.69, 29.71], [0.11, -5.24, 26.57], [2.66, -5.79, 27.6]], "relaxed_positions_A": [[-1.8, -4.28, 6.79], [-0.0, -3.34, 7.3], [10.81, -8.21, 7.25], [-1.8, -6.25, 7.7], [-0.0, -5.32, 8.38], [-0.0, -2.84, 9.37], [10.81, -8.95, 10.06], [-1.8, -6.93, 10.25], [-0.0, -4.83, 10.43], [-1.8, -3.88, 11.07], [10.81, -8.53, 12.21], [0.0, -0.51, 12.89], [0.0, -5.51, 13.04], [-1.8, -3.46, 13.19], [0.0, -2.5, 13.87], [0.0, -0.09, 15.01], [0.0, -6.19, 15.69], [-1.8, -4.14, 15.84], [0.0, -2.08, 15.98], [10.81, -8.18, 16.67], [0.0, -5.78, 17.8], [-1.8, -4.81, 18.49], [0.0, -2.76, 18.64], [10.81, -7.76, 18.78], [-1.8, -6.8, 19.47], [-1.82, -4.4, 20.63], [-0.01, -3.5, 21.3], [10.82, -8.4, 21.44], [-1.82, -6.37, 21.66], [-0.01, -5.47, 22.25], [0.05, -2.96, 23.31], [10.85, -9.02, 23.92], [-1.82, -7.29, 24.56], [0.03, -4.83, 24.82], [-1.7, -3.57, 25.19], [1.8, -4.28, 6.79], [3.6, -3.34, 7.3], [1.8, -1.14, 7.25], [1.8, -6.25, 7.7], [3.6, -5.32, 8.38], [3.6, -2.84, 9.37], [1.8, -1.89, 10.06], [1.8, -6.93, 10.25], [3.6, -4.83, 10.43], [1.8, -3.88, 11.07], [1.8, -1.47, 12.21], [-1.8, -7.57, 12.89], [3.6, -5.51, 13.04], [1.8, -3.46, 13.19], [3.6, -2.5, 13.87], [-1.8, -7.15, 15.01], [3.6, -6.19, 15.69], [1.8, -4.14, 15.84], [3.6, -2.08, 15.98], [1.8, -1.12, 16.67], [3.6, -5.78, 17.8], [1.8, -4.81, 18.49], [3.6, -2.76, 18.64], [-3.6, -7.76, 18.78], [1.8, -6.8, 19.47], [1.81, -4.39, 20.6], [3.6, -3.43, 21.18], [1.79, -1.29, 21.43], [1.78, -6.39, 21.61], [3.61, -5.47, 22.28], [3.57, -2.99, 23.19], [1.8, -2.0, 23.9], [1.85, -7.11, 24.44], [3.54, -4.87, 24.27], [1.96, -3.79, 25.07], [7.2, -11.35, 6.79], [9.0, -10.4, 7.3], [7.21, -8.21, 7.25], [7.2, -13.31, 7.7], [-3.61, -5.32, 8.38], [9.01, -9.9, 9.37], [7.2, -8.95, 10.06], [7.21, -13.99, 10.25], [-3.6, -4.83, 10.43], [7.2, -10.94, 11.07], [7.21, -8.53, 12.21], [9.01, -7.57, 12.89], [-3.6, -5.51, 13.04], [7.21, -10.52, 13.19], [9.01, -9.56, 13.87], [9.01, -7.15, 15.01], [-3.6, -6.19, 15.69], [7.21, -11.2, 15.84], [9.01, -9.14, 15.98], [7.21, -8.18, 16.67], [-3.6, -5.78, 17.8], [7.21, -11.87, 18.49], [9.01, -9.82, 18.64], [7.21, -7.76, 18.78], [7.21, -13.86, 19.47], [7.22, -11.45, 20.6], [9.02, -10.52, 21.31], [7.21, -8.39, 21.42], [7.23, -13.43, 21.61], [-3.61, -5.41, 22.35], [9.0, -9.97, 23.36], [7.16, -9.05, 23.85], [-0.03, -0.18, 24.63], [-3.57, -4.68, 24.65], [6.98, -10.84, 24.93], [5.4, -4.28, 6.79], [1.8, -10.4, 7.3], [0.0, -8.21, 7.25], [5.4, -6.25, 7.7], [7.2, -5.32, 8.38], [1.8, -9.9, 9.37], [-0.0, -8.95, 10.06], [5.4, -6.93, 10.25], [7.21, -4.83, 10.43], [5.4, -3.88, 11.07], [0.0, -8.53, 12.21], [1.8, -7.57, 12.89], [7.21, -5.51, 13.04], [5.4, -3.46, 13.19], [1.8, -9.56, 13.87], [1.8, -7.15, 15.01], [7.21, -6.19, 15.69], [5.4, -4.14, 15.84], [1.8, -9.14, 15.98], [0.0, -8.18, 16.67], [7.21, -5.78, 17.8], [5.4, -4.81, 18.49], [1.8, -9.82, 18.64], [0.0, -7.76, 18.78], [5.4, -6.8, 19.47], [5.4, -4.4, 20.6], [1.79, -10.54, 21.31], [0.0, -8.42, 21.44], [5.4, -6.39, 21.6], [7.18, -5.45, 22.29], [1.76, -10.02, 23.37], [-0.05, -9.08, 23.92], [5.38, -7.28, 24.49], [7.15, -4.83, 24.63], [5.18, -3.85, 25.03], [3.6, -11.35, 6.79], [5.4, -10.4, 7.3], [3.61, -8.21, 7.25], [9.0, -6.25, 7.7], [5.4, -12.38, 8.38], [5.4, -9.9, 9.37], [3.6, -8.95, 10.06], [9.01, -6.93, 10.25], [5.4, -11.89, 10.43], [3.6, -10.94, 11.07], [3.6, -8.53, 12.21], [5.4, -7.57, 12.89], [5.4, -12.58, 13.04], [3.6, -10.52, 13.19], [5.4, -9.56, 13.87], [5.4, -7.15, 15.01], [10.81, -6.19, 15.69], [3.6, -11.2, 15.84], [5.4, -9.14, 15.98], [3.6, -8.18, 16.67], [5.4, -12.84, 17.8], [3.6, -11.87, 18.49], [5.4, -9.82, 18.64], [3.6, -7.76, 18.78], [9.01, -6.8, 19.47], [3.6, -11.46, 20.61], [5.4, -10.5, 21.16], [3.57, -8.4, 21.4], [9.0, -6.38, 21.62], [5.43, -12.51, 22.27], [5.35, -10.03, 23.15], [3.58, -9.05, 23.89], [9.13, -7.05, 24.43], [5.35, -11.9, 24.25], [3.72, -10.82, 25.04], [3.69, -7.58, 38.02], [2.79, -10.23, 38.03], [1.89, -8.46, 35.98], [4.59, -9.35, 35.98], [3.69, -7.59, 33.89], [2.79, -10.24, 33.88], [1.88, -8.45, 31.82], [4.58, -9.34, 31.84], [3.71, -7.56, 29.8], [2.82, -10.22, 29.71], [1.97, -8.49, 27.7], [4.62, -9.34, 27.66], [5.49, -11.11, 38.02], [9.99, -6.7, 38.03], [3.69, -11.99, 35.98], [6.39, -12.88, 35.98], [5.49, -11.12, 33.89], [9.99, -6.7, 33.88], [3.69, -12.0, 31.84], [6.4, -12.9, 31.84], [5.5, -11.12, 29.87], [10.0, -6.71, 29.75], [3.9, -11.97, 27.78], [6.44, -12.9, 27.7], [7.29, -5.82, 38.02], [6.39, -8.46, 38.03], [5.49, -6.7, 35.98], [8.19, -7.58, 35.98], [7.29, -5.82, 33.89], [6.39, -8.47, 33.88], [5.49, -6.69, 31.83], [8.19, -7.58, 31.82], [7.28, -5.77, 29.77], [6.39, -8.45, 29.73], [5.41, -6.65, 27.75], [8.17, -7.6, 27.63], [-1.72, -5.82, 38.02], [-2.62, -8.46, 38.03], [-3.52, -6.7, 35.98], [-0.81, -7.58, 35.98], [-1.72, -5.82, 33.89], [-2.62, -8.47, 33.88], [-3.5, -6.7, 31.81], [-0.82, -7.58, 31.8], [-1.71, -5.81, 29.59], [-2.6, -8.49, 29.81], [-3.49, -7.19, 27.64], [-0.63, -7.71, 27.63], [0.08, -0.52, 38.02], [-0.81, -3.17, 38.03], [10.89, -8.46, 35.98], [0.99, -2.29, 35.98], [0.09, -0.53, 33.89], [-0.82, -3.17, 33.88], [10.89, -8.48, 31.82], [0.98, -2.31, 31.82], [0.09, -0.56, 29.83], [-0.85, -3.16, 29.73], [10.85, -8.38, 27.61], [0.65, -2.49, 27.58], [9.09, -9.35, 38.02], [8.19, -11.99, 38.03], [7.29, -10.23, 35.98], [-2.62, -4.05, 35.98], [9.09, -9.35, 33.89], [8.19, -12.0, 33.88], [7.31, -10.23, 31.83], [-2.62, -4.08, 31.76], [9.08, -9.36, 29.73], [8.18, -12.04, 29.68], [7.2, -10.23, 27.73], [-3.78, -4.96, 26.47], [0.08, -9.35, 38.02], [4.59, -4.93, 38.03], [3.69, -3.17, 35.98], [6.39, -4.05, 35.98], [0.09, -9.35, 33.89], [4.59, -4.94, 33.88], [3.69, -3.18, 31.83], [6.39, -4.04, 31.81], [0.11, -9.38, 29.78], [4.56, -4.91, 29.7], [3.51, -3.02, 27.66], [7.17, -5.3, 26.43], [1.89, -4.05, 38.02], [0.99, -6.7, 38.03], [0.09, -4.93, 35.98], [2.79, -5.82, 35.98], [1.89, -4.06, 33.89], [0.99, -6.7, 33.88], [0.07, -4.96, 31.77], [2.79, -5.8, 31.81], [1.84, -4.06, 29.73], [1.0, -6.72, 29.71], [0.14, -5.22, 26.69], [2.8, -5.82, 27.59]], "largest_force_eV_per_A": 0.049}, "notes_on_the_results": {"warnings": ["The joined cell has rearranged, moving an atom of Al in ScAl₃ by 1.9 Å, and another search could end elsewhere.", "The crystals have begun to react or mix, and the values include that. These atoms have lost at least half of their shortest bonds to their own crystal, and are bonded to the other: 2 Al of ScAl₃ (from Al to N)."]}, "run_times": ["structure search with the learned potential PET-MAD and D3 (271 atoms): 724 s on 16 vCPUs (AMD EPYC).", "r²SCAN+rVV10 potentials and edges of a bulk crystal in our DFT code (5 atoms): 6 s on 16 vCPUs (AMD EPYC).", "HSE06 band edges of a bulk crystal in our DFT code (5 atoms): 9 s on 16 vCPUs (Intel Xeon).", "r²SCAN+rVV10 relaxation of a slab in our DFT code, 5 runs (96 to 271 atoms): 34 to 2,010 s each on 16 vCPUs (AMD EPYC, Intel Xeon).", "r²SCAN+rVV10 single point of a slab in our DFT code, 5 runs (96 to 271 atoms): 23 to 658 s each on 16 vCPUs (AMD EPYC)."]}